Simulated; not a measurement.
{"material": "Fm-3m Au(100) on I-42m Cu₂CdSnS₄(001)", "family": "metals on semiconductors and insulators", "design": {"substrate": "Cu2CdSnS4", "film": "Au", "fit": 1}, "method": "One abrupt interface between two stoichiometric slabs in vacuum, at 0 K, with the film strained to the substrate. Indices are on the axes of each space group's standard setting. Each crystal was relaxed beforehand in r²SCAN+rVV10 in VASP. The learned potential PET-MAD ranked its faces and endings, and with D3 chose the arrangement, and but for magnetic metals and some other magnets set the film's thinning and inner displacements and each slab's far face, which DFT holds as they are. r²SCAN+rVV10 in our DFT code (PAW, 480 eV, dipole correction) relaxed up to 6 Å on each side of the interface, and the same atoms of each slab alone, for up to three pairs of endings. The values are those of the pair with the highest work of separation less the cost of its two cuts, which is the potential's less what the bare slabs gain in DFT. Band edges are those of the unstrained bulk crystals in HSE06, plus any spin–orbit shift from r²SCAN in VASP, lined up by the atoms' potentials in each slab's middle, and followed to the interface along any field there.", "check_against_measurements": {"summary": "The barriers were compared with published measurements on 249 pairs, whatever face was measured and with a pair's two barriers related by its measured gap, and were 0.45 eV off for electrons and 0.53 for holes (root mean square), with the largest misses on wide gaps. Their differences between two substrates under one metal beat predicting none, though for electrons only narrowly without the gaps of over 5 eV, but those between two metals on one substrate didn't: they were 0.44 eV off against 0.38, though 70% of those measured at 0.2 eV or more had the right sign. The works were compared with those of 62 pairs, mostly from liquid drops on ceramics or glass and then raised by 28% (the median by which the solid metals' calculated surface energies exceed their liquids' measured surface tensions), and were 0.76 J/m² too high on average, most of all on nitrides, SiC and diamond, and their differences were worse than predicting none (1.04 against 0.54 J/m²). The dipole is unchecked. Where two metals' barriers were calculated to differ by 0.65 eV or more, the measured difference was typically a third of that, so a ranking of metals is the calculation's, and may not hold in real contacts. The 25 electron barriers that were calculated at 0.6 eV or less, with 1.5 eV or more for holes, were 0.5 eV too low on average. About a fifth of the library was added after this comparison: most of its magnets, ordered alloys and semimetals, every crystal of over 24 atoms, and those with Pr, Nd or a noble gas. Eleven electron barriers with those metals, seven of them Cr's, were then 0.77 eV off, or 0.43 without Cr on BN, which was 2.2 eV too low. Three more were stopped unfinished.", "properties": {"electron barrier": {"bar": "missed, with an error in a change of substrate of 0.63 eV, against a bar of 0.40 and 1.31 for predicting no change", "least_change_taken_as_resolved": "0.65 eV"}, "hole barrier": {"bar": "missed, with an error in a change of substrate of 0.80 eV, against a bar of 0.40 and 1.71 for predicting no change", "least_change_taken_as_resolved": "0.8 eV"}}, "failed": {"a barrier's change between two metals on one substrate": "an error of 0.44 eV, against a bar of 0.40 and 0.38 for predicting no change", "work of separation": "an error in a change of 1.04 J/m², against a bar of 0.45 and 0.54 for predicting no change"}}, "warnings": ["Nothing tests how far the two crystals would react in time, or whether this interface could be grown. Other faces, endings or oxygen contents can give very different values."], "caution": "Some of these results are doubtful; see the notes after them.", "substrate": {"formula": "Cu2CdSnS4", "space_group": "I-42m", "lattice_lengths_A": [5.559, 5.559, 10.857], "face": "(001)", "cells_in_the_ending": 1, "outer_planes_before_relaxing": "Cu, S₂ at 1.2 Å, CdSn at 2.7 Å (the cut goes through a plane of Cu₂, and leaves it partly filled, with Cu)", "on_the_relaxed_bare_face": "each element's outermost atom lies at a depth of 0.0 Å for Cu, 0.1 Å for S, 1.6 Å for Cd and 1.6 Å for Sn", "hse06_gap_eV": 1.07, "r2scan_rvv10_gap_without_spin_orbit_coupling_eV": 0.29, "spin_orbit_coupling_included": true, "bare_ionisation_energy_eV": 5.59, "bare_electron_affinity_eV": 4.52}, "film": {"formula": "Au", "space_group": "Fm-3m", "lattice_lengths_A": [4.112, 4.112, 4.112], "face": "(100)", "cells_in_the_ending": 1, "outer_planes_before_relaxing": "Au, Au at 2.1 Å", "note": "The lattice lengths are the unstrained crystal's, and the bare levels the strained film's.", "bare_work_function_eV": 5.3}, "fit": "4 cells of Au(100) on 1 of Cu₂CdSnS₄(001), with [01-1] along [100], in 30.9 Å² and 64 atoms; the film is strained by −4.4% and −4.4% in the plane and +6.5% along its normal", "values": {"electron_barrier_eV": 0.22, "hole_barrier_eV": 0.85, "work_of_separation_J_per_m2": 0.97, "shortest_distance_across_A": 2.67, "interface_dipole_eV": 0.55}, "standard_errors": {"electron_barrier_eV": 0.2, "hole_barrier_eV": 0.2, "interface_dipole_eV": 0.2}, "definitions": {"electron_barrier_eV": "The substrate's conduction edge less the Fermi level.", "hole_barrier_eV": "The Fermi level less the substrate's valence edge.", "work_of_separation_J_per_m2": "The energy to part the interface into two relaxed slabs, with the film still strained.", "shortest_distance_across_A": "The shortest distance between an atom of the substrate and one of the film.", "interface_dipole_eV": "How far joining raises the film's levels against the substrate's, from where a common vacuum level puts them.", "standard_errors": "Rough allowances for tied endings, a field in a slab, charge in r²SCAN's bands or a semimetal's gap on the k-mesh. They aren't statistical, and leave out the method's own error."}, "search": ["the learned potential PET-MAD, with D3's dispersion, relaxed 32 placings, and has a work of separation of 0.90 J/m² for this one", "Cu₂CdSnS₄ ends, before relaxing and in one cell of its face, in Cu, S₂ at 1.2 Å, CdSn at 2.7 Å (the cut goes through a plane of Cu₂, and leaves it partly filled, with Cu)"], "other_endings": [], "bonding": "shortest distance across 2.67 Å (Au–Cu, the film's atom first); contacts within 1.17 times their covalent radii and 0.7 Å of both atoms' shortest: Au–Cu 12.9 per nm² at 2.67–2.69 Å, Au–S 6.5 per nm² at 2.76 Å", "structure": {"cell_A": [[5.559, 0.0, 0.0], [0.0, 5.559, 0.0], [0.0, 0.0, 51.84]], "symbols": "Cu S S Cd Sn S S Cu Cu S S Cd Sn S S Cu Cu S S Cd Sn S S Cu Cu S S Cd Sn S S Cu Cu S S Cd Sn S S Cu Au Au Au Au Au Au Au Au Au Au Au Au Au Au Au Au Au Au Au Au Au Au Au Au", "substrate_atoms": 40, "positions_from_the_learned_potential_A": [[0.0, 2.79, 6.65], [4.01, 1.35, 6.73], [1.57, 4.21, 6.73], [0.0, 5.56, 8.23], [2.78, 2.78, 8.26], [1.44, 1.43, 9.79], [4.13, 4.12, 9.79], [2.78, 5.55, 10.96], [0.0, 2.77, 10.96], [1.34, 4.22, 12.16], [4.22, 1.34, 12.16], [2.78, 2.78, 13.68], [5.56, 5.56, 13.68], [4.22, 4.22, 15.2], [1.34, 1.34, 15.2], [5.56, 2.78, 16.39], [2.78, 5.56, 16.39], [4.12, 1.44, 17.59], [1.44, 4.12, 17.59], [5.56, 5.56, 19.11], [2.78, 2.78, 19.11], [1.44, 1.44, 20.63], [4.12, 4.12, 20.63], [2.78, 5.56, 21.82], [5.56, 2.78, 21.82], [1.34, 4.22, 23.02], [4.22, 1.34, 23.02], [2.78, 2.78, 24.54], [5.56, 5.56, 24.54], [4.22, 4.22, 26.06], [1.34, 1.34, 26.06], [5.56, 2.78, 27.25], [2.78, 5.55, 27.26], [4.13, 1.44, 28.43], [1.42, 4.13, 28.43], [5.55, 0.0, 29.97], [2.77, 2.78, 29.95], [1.49, 1.37, 31.47], [4.05, 4.19, 31.47], [5.55, 2.78, 32.35], [5.53, 2.78, 45.19], [4.14, 4.16, 42.98], [5.53, 2.78, 40.78], [4.15, 4.17, 38.58], [5.54, 2.78, 36.4], [4.16, 4.16, 34.18], [2.75, 2.78, 45.19], [1.36, 4.16, 42.98], [2.75, 2.78, 40.78], [1.37, 4.17, 38.59], [2.76, 2.78, 36.39], [1.39, 4.18, 34.2], [5.53, 5.55, 45.19], [4.14, 1.38, 42.98], [5.53, 0.0, 40.78], [4.15, 1.39, 38.59], [5.55, 0.0, 36.39], [4.15, 1.37, 34.2], [2.75, 5.55, 45.19], [1.36, 1.38, 42.98], [2.75, 0.0, 40.78], [1.37, 1.39, 38.58], [2.77, 5.56, 36.36], [1.39, 1.39, 34.18]], "relaxed_positions_A": [[0.0, 2.79, 6.65], [4.01, 1.35, 6.73], [1.57, 4.21, 6.73], [0.0, 5.56, 8.23], [2.78, 2.78, 8.26], [1.44, 1.43, 9.79], [4.13, 4.12, 9.79], [2.78, 5.55, 10.96], [0.0, 2.77, 10.96], [1.34, 4.22, 12.16], [4.22, 1.34, 12.16], [2.78, 2.78, 13.68], [5.56, 5.56, 13.68], [4.22, 4.22, 15.2], [1.34, 1.34, 15.2], [5.56, 2.78, 16.39], [2.78, 5.56, 16.39], [4.12, 1.44, 17.59], [1.44, 4.12, 17.59], [5.56, 5.56, 19.11], [2.78, 2.78, 19.11], [1.44, 1.44, 20.63], [4.12, 4.12, 20.63], [2.78, 5.56, 21.82], [5.56, 2.78, 21.82], [1.34, 4.22, 23.02], [4.22, 1.34, 23.02], [2.78, 2.78, 24.54], [5.56, 5.56, 24.54], [4.22, 4.22, 26.06], [1.34, 1.34, 26.06], [5.56, 2.78, 27.24], [2.78, 5.56, 27.24], [4.12, 1.43, 28.42], [1.43, 4.13, 28.42], [5.55, -0.0, 29.95], [2.78, 2.78, 29.94], [1.48, 1.38, 31.45], [4.06, 4.18, 31.45], [5.55, 2.78, 32.41], [5.54, 2.77, 45.18], [4.14, 4.16, 42.97], [5.54, 2.78, 40.76], [4.15, 4.17, 38.56], [5.54, 2.78, 36.42], [4.15, 4.16, 34.22], [2.76, 2.77, 45.18], [1.36, 4.16, 42.97], [2.76, 2.78, 40.76], [1.37, 4.17, 38.6], [2.76, 2.78, 36.4], [1.38, 4.19, 34.23], [5.54, 5.55, 45.18], [4.14, 1.38, 42.97], [5.54, 0.0, 40.76], [4.15, 1.39, 38.6], [5.55, 0.0, 36.41], [4.16, 1.36, 34.23], [2.76, 5.55, 45.18], [1.36, 1.38, 42.97], [2.76, 0.0, 40.76], [1.37, 1.39, 38.56], [2.77, 5.56, 36.37], [1.39, 1.4, 34.22]], "largest_force_eV_per_A": 0.028}, "notes_on_the_results": {"known_limit": "Against measurements of liquid metals on crystals with a gap, this method's works of separation did worse than predicting no change. They are those of ideal, clean faces, and can be many times the measured ones, above all on diamond, SiC and nitrides. Our DFT code often warns that a k-mesh, which is shifted off Γ, lacks the crystal's symmetry. For 107 bulk crystals with that warning, the HSE06 gaps were within 0.1 eV of VASP's. Its effect on the slabs is untested. ", "warnings": ["Cu₂CdSnS₄'s bare levels, and so the dipole, are those of its partly filled plane, and may be far from a real surface's. So may the line-up, where the crystals hardly bond.", "The Fermi level has reached r²SCAN's own conduction band, whose carriers hold it back, so the barriers are less sure. The edges are read just behind the relaxed atoms."]}, "run_times": ["structure search with the learned potential PET-MAD and D3 (64 atoms): 103 s on 16 vCPUs (AMD EPYC).", "r²SCAN+rVV10 potentials and edges of a bulk crystal in our DFT code (8 atoms): 5 s on 16 vCPUs (AMD EPYC).", "HSE06 band edges of a bulk crystal in our DFT code (8 atoms): 10 s on 16 vCPUs (AMD EPYC).", "r²SCAN+rVV10 relaxation of a slab in our DFT code, 3 runs (24 to 64 atoms): 37 to 114 s each on 16 vCPUs (AMD EPYC, Intel Xeon).", "r²SCAN+rVV10 single point of a slab in our DFT code, 3 runs (24 to 64 atoms): 26 to 256 s each on 16 vCPUs (AMD EPYC, Intel Xeon)."]}